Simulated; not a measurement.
{"formula": "BaY4Si3O13", "space_group": "P6_3", "property": "Bader charges", "method": {"name": "r²SCAN, with Bader's analysis of the density", "program": "our DFT code", "known_error": "In our tests on over 100 crystals, our DFT code's and VASP's mean charges of an element differed by 0.01 e in the median, and by about 0.3 e at most, in perchlorates, where our DFT code's match a calculation with all the electrons."}, "notes": ["Sites are numbered by element in the order of the structure's list, and are given only where an element's atoms differ by 0.05 e or more.", "A Bader charge is not an oxidation state: in a salt it's usually smaller, and in an alloy it also counts how the atoms share the space.", "Our own script averages the atoms' charges, and gives any maximum of the density on a bond between two like atoms of a non-metal or metalloid to those atoms.", "The remaining notes are on the crystal's structure and ground state.", "The gap in r²SCAN is typically 20 to 30% too narrow, by our tests."], "structure": {"cell": {"a": 9.41, "c": 7.017}, "sites": [["Ba", "2b", "1/3", "2/3", -0.0034], ["Y", "2b", "1/3", "2/3", 0.4982], ["Y", "6c", 0.005, 0.7709, 0.2453], ["Si", "6c", 0.0213, 0.6349, 0.7493], ["O", "2a", 0, 0, 0.2672], ["O", "6c", 0.1009, 0.7571, 0.9317], ["O", "6c", 0.0699, 0.7604, 0.5691], ["O", "6c", 0.1068, 0.5229, 0.7112], ["O", "6c", 0.1756, 0.4708, 0.2818]], "relaxed_in": "r²SCAN", "starting_structure": "a guess, made by putting other elements into a known structure and scaling its cell"}, "values": {"mean_charges_e": {"Ba": 1.59, "Y": 2.3, "Si": 3.3, "O": -1.59}, "charges_of_unlike_sites_e": {"O1": -1.42, "O2": -1.6, "O3": -1.6, "O4": -1.62, "O5": -1.6}, "mean_basin_volumes_Å3": {"Ba": 20.7, "Y": 12.7, "Si": 2.8, "O": 14.6}}, "ground_state": {"method": "r²SCAN", "program": "our DFT code", "energy_above_hull_meV_per_atom": 23, "magnetic_order": "none"}, "run_times": {"this_property": ["Our DFT code, r²SCAN single point with Bader charges (42 atoms, 96 k-points): 30 s on 16 vCPUs (AMD EPYC)."]}}